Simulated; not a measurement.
{"material": "P4/mbm Nb₃Si₂(110) on F-43m GaAs(110)", "family": "metals on semiconductors and insulators", "design": {"substrate": "GaAs", "film": "Nb3Si2", "fit": 1}, "method": "One abrupt interface between two stoichiometric slabs in vacuum, at 0 K, with the film strained to the substrate. Indices are on the axes of each space group's standard setting. Each crystal was relaxed beforehand in r²SCAN+rVV10 in VASP. The learned potential PET-MAD ranked its faces and endings, and with D3 chose the arrangement, and but for magnetic metals and some other magnets set the film's thinning and inner displacements and each slab's far face, which DFT holds as they are. r²SCAN+rVV10 in our DFT code (PAW, 480 eV, dipole correction) relaxed up to 6 Å on each side of the interface, and the same atoms of each slab alone, for up to three pairs of endings. The values are those of the pair with the highest work of separation less the cost of its two cuts, which is the potential's less what the bare slabs gain in DFT. Band edges are those of the unstrained bulk crystals in HSE06, plus any spin–orbit shift from r²SCAN in VASP, lined up by the atoms' potentials in each slab's middle, and followed to the interface along any field there.", "check_against_measurements": {"summary": "The barriers were compared with published measurements on 249 pairs, whatever face was measured and with a pair's two barriers related by its measured gap, and were 0.45 eV off for electrons and 0.53 for holes (root mean square), with the largest misses on wide gaps. Their differences between two substrates under one metal beat predicting none, though for electrons only narrowly without the gaps of over 5 eV, but those between two metals on one substrate didn't: they were 0.44 eV off against 0.38, though 70% of those measured at 0.2 eV or more had the right sign. The works were compared with those of 62 pairs, mostly from liquid drops on ceramics or glass and then raised by 28% (the median by which the solid metals' calculated surface energies exceed their liquids' measured surface tensions), and were 0.76 J/m² too high on average, most of all on nitrides, SiC and diamond, and their differences were worse than predicting none (1.04 against 0.54 J/m²). The dipole is unchecked. Where two metals' barriers were calculated to differ by 0.65 eV or more, the measured difference was typically a third of that, so a ranking of metals is the calculation's, and may not hold in real contacts. The 25 electron barriers that were calculated at 0.6 eV or less, with 1.5 eV or more for holes, were 0.5 eV too low on average. About a fifth of the library was added after this comparison: most of its magnets, ordered alloys and semimetals, every crystal of over 24 atoms, and those with Pr, Nd or a noble gas. Eleven electron barriers with those metals, seven of them Cr's, were then 0.77 eV off, or 0.43 without Cr on BN, which was 2.2 eV too low. Three more were stopped unfinished.", "properties": {"electron barrier": {"bar": "missed, with an error in a change of substrate of 0.63 eV, against a bar of 0.40 and 1.31 for predicting no change", "least_change_taken_as_resolved": "0.65 eV"}, "hole barrier": {"bar": "missed, with an error in a change of substrate of 0.80 eV, against a bar of 0.40 and 1.71 for predicting no change", "least_change_taken_as_resolved": "0.8 eV"}}, "failed": {"a barrier's change between two metals on one substrate": "an error of 0.44 eV, against a bar of 0.40 and 0.38 for predicting no change", "work of separation": "an error in a change of 1.04 J/m², against a bar of 0.45 and 0.54 for predicting no change"}}, "known_limit": "Against measurements of liquid metals on crystals with a gap, this method's works of separation did worse than predicting no change. They are those of ideal, clean faces, and can be many times the measured ones, above all on diamond, SiC and nitrides. Our DFT code often warns that a k-mesh, which is shifted off Γ, lacks the crystal's symmetry. For 107 bulk crystals with that warning, the HSE06 gaps were within 0.1 eV of VASP's. Its effect on the slabs is untested.", "warnings": ["Nothing tests how far the two crystals would react in time, or whether this interface could be grown. Other faces, endings or oxygen contents can give very different values."], "caution": "Some of these results are doubtful; see the notes after them.", "substrate": {"formula": "GaAs", "space_group": "F-43m", "lattice_lengths_A": [5.65, 5.65, 5.65], "face": "(110)", "cells_in_the_ending": 1, "outer_planes_before_relaxing": "GaAs, GaAs at 2.0 Å", "on_the_relaxed_bare_face": "each element's outermost atom lies at a depth of 0.0 Å for As and 0.7 Å for Ga", "hse06_gap_eV": 1.31, "r2scan_rvv10_gap_without_spin_orbit_coupling_eV": 1.02, "spin_orbit_coupling_included": true, "bare_ionisation_energy_eV": 5.17, "bare_electron_affinity_eV": 3.86}, "film": {"formula": "Nb3Si2", "space_group": "P4/mbm", "lattice_lengths_A": [6.72, 6.72, 3.497], "face": "(110)", "cells_in_the_ending": 1, "outer_planes_before_relaxing": "Si, Nb at 0.4 Å, Nb₂ at 1.2 Å, Nb at 1.9 Å", "on_the_relaxed_bare_face": "each element's outermost atom lies at a depth of 0.0 Å for Si and 0.5 Å for Nb", "note": "The lattice lengths are the unstrained crystal's, and the bare levels the strained film's.", "bare_work_function_eV": 4.59}, "fit": "2 cells of Nb₃Si₂(110) on 3 of GaAs(110), with [001] along [1-1-2], in 67.7 Å² and 132 atoms; the film is strained by +3.0% and −1.1% in the plane and −0.5% along its normal", "values": {"electron_barrier_eV": 0.72, "hole_barrier_eV": 0.59, "work_of_separation_J_per_m2": 2.57, "shortest_distance_across_A": 2.34, "interface_dipole_eV": 0.01}, "standard_errors": {}, "definitions": {"electron_barrier_eV": "The substrate's conduction edge less the Fermi level.", "hole_barrier_eV": "The Fermi level less the substrate's valence edge.", "work_of_separation_J_per_m2": "The energy to part the interface into two relaxed slabs, with the film still strained.", "shortest_distance_across_A": "The shortest distance between an atom of the substrate and one of the film.", "interface_dipole_eV": "How far joining raises the film's levels against the substrate's, from where a common vacuum level puts them."}, "search": ["the learned potential PET-MAD, with D3's dispersion, relaxed 48 placings of 3 pairs of endings, and has a work of separation of 2.61 J/m² for this one", "GaAs ends, before relaxing and in one cell of its face, in GaAs, GaAs at 2.0 Å", "Nb₃Si₂ ends, before relaxing and in one cell of its face, in Si, Nb at 0.4 Å, Nb₂ at 1.2 Å, Nb at 1.9 Å"], "other_endings": ["in the same DFT with Nb₃Si₂ ending in NbSi, Si at 1.2 Å, Nb at 1.6 Å, Nb₂ at 2.4 Å (the cut goes through a plane of Nb₂Si₂, and leaves it partly filled, with NbSi), which ranks 0.92 J/m² behind: electron barrier 0.94 eV, hole barrier 0.36 eV, dipole −0.29 eV and work of separation 1.68 J/m², with a bare work function of 4.51 eV for Nb₃Si₂ and Si–As nearest across (its joined cell's furthest atom, of As, moved 2.28 Å; less sure, for a rearranged joined cell and the start of a reaction or of mixing)", "in the same DFT with Nb₃Si₂ ending in Nb₂Si₂, Si at 1.2 Å, Nb at 1.6 Å, Nb₂ at 2.4 Å, which ranks 1.12 J/m² behind: electron barrier 0.55 eV, hole barrier 0.76 eV, dipole +0.08 eV and work of separation 1.45 J/m², with a bare work function of 4.49 eV for Nb₃Si₂ and Si–As nearest across (its joined cell's furthest atom, of As, moved 1.21 Å; less sure, for a rearranged joined cell)"], "bonding": "shortest distance across 2.34 Å (Si–As, the film's atom first); contacts within 1.17 times their covalent radii and 0.7 Å of both atoms' shortest: Si–As 3.0 per nm² at 2.34–2.38 Å, Nb–As 8.9 per nm² at 2.62–3.15 Å, Si–Ga 3.0 per nm² at 2.63–2.64 Å, Nb–Ga 13.3 per nm² at 2.71–3.26 Å", "structure": {"cell_A": [[3.995, 5.65, 0.0], [-7.99, 5.65, 0.0], [0.0, 0.0, 50.4]], "symbols": "Ga As Ga As Ga As Ga As Ga As Ga As Ga As Ga As Ga As Ga As Ga As Ga As Ga As Ga As Ga As Ga As Ga As Ga As Ga As Ga As Ga As Ga As Ga As Ga As Ga As Ga As Ga As Ga As Ga As Ga As Ga As Ga As Ga As Ga As Ga As Ga As Nb Nb Si Si Si Nb Nb Nb Nb Si Nb Nb Si Si Si Nb Nb Nb Nb Si Nb Nb Si Si Si Nb Nb Nb Nb Si Nb Nb Si Si Si Nb Nb Nb Nb Si Nb Nb Si Si Si Nb Nb Nb Nb Si Nb Nb Si Si Si Nb Nb Nb Nb Si", "substrate_atoms": 72, "positions_from_the_learned_potential_A": [[-2.0, 8.07, 7.54], [-4.0, 6.88, 6.87], [-4.0, 5.66, 9.02], [-6.0, 4.25, 9.12], [-2.0, 8.46, 11.12], [-4.0, 7.04, 11.09], [-3.99, 5.65, 13.1], [-5.99, 4.24, 13.1], [-2.0, 8.47, 15.1], [-3.99, 7.06, 15.1], [-3.99, 5.65, 17.1], [-5.99, 4.24, 17.1], [-2.0, 8.47, 19.09], [-3.99, 7.06, 19.09], [-3.99, 5.65, 21.09], [-5.99, 4.24, 21.09], [-2.0, 8.47, 23.09], [-3.99, 7.06, 23.09], [-4.0, 5.68, 25.09], [-5.95, 4.21, 25.13], [-1.98, 8.53, 27.21], [-3.99, 7.12, 27.05], [-4.1, 6.05, 29.27], [-2.26, 10.07, 29.22], [-6.0, 8.07, 7.54], [-0.01, 1.23, 6.87], [-0.0, 0.01, 9.02], [1.99, 4.25, 9.12], [-5.99, 8.46, 11.12], [-0.0, 1.39, 11.09], [-7.99, 5.65, 13.1], [2.0, 4.24, 13.1], [2.0, 2.82, 15.1], [0.0, 1.41, 15.1], [0.0, 0.0, 17.1], [2.0, 4.24, 17.1], [2.0, 2.82, 19.09], [0.0, 1.41, 19.09], [-7.99, 5.65, 21.09], [2.0, 4.24, 21.09], [2.0, 2.82, 23.09], [0.0, 1.41, 23.09], [-3.98, 11.23, 25.03], [1.96, 4.26, 25.08], [1.97, 2.79, 26.99], [-0.05, 1.4, 26.95], [-0.2, 0.56, 29.19], [1.97, 3.37, 29.35], [-2.0, 2.42, 7.54], [-0.01, 6.88, 6.87], [-0.0, 5.66, 9.02], [-2.0, 4.25, 9.12], [-2.0, 2.81, 11.12], [-0.0, 7.04, 11.09], [0.0, 5.65, 13.1], [-2.0, 4.24, 13.1], [-2.0, 2.82, 15.1], [0.0, 7.06, 15.1], [0.0, 5.65, 17.1], [-2.0, 4.24, 17.1], [-2.0, 2.82, 19.09], [0.0, 7.06, 19.09], [0.0, 5.65, 21.09], [-2.0, 4.24, 21.09], [-2.0, 2.82, 23.09], [0.0, 7.06, 23.09], [-0.01, 5.71, 25.17], [-2.01, 4.3, 24.98], [-2.04, 2.75, 26.8], [0.02, 6.99, 27.33], [1.01, 6.05, 29.64], [-2.47, 4.22, 28.65], [-4.71, 5.85, 43.14], [0.37, 2.26, 43.15], [-4.16, 3.35, 43.53], [-2.18, 1.94, 43.53], [-7.16, 5.47, 42.36], [-2.17, 4.06, 41.85], [-1.16, 1.23, 41.08], [-5.17, 4.06, 41.08], [-6.16, 6.88, 40.31], [-3.16, 2.65, 39.92], [-0.79, 3.08, 38.72], [-3.54, 5.03, 38.73], [-0.18, 0.52, 38.72], [-6.15, 4.77, 38.72], [-3.16, 2.64, 37.53], [-6.16, 6.88, 37.1], [-5.16, 4.06, 36.36], [-1.17, 1.23, 36.36], [-2.15, 4.05, 35.63], [-7.16, 5.48, 35.21], [-4.76, 5.9, 34.06], [0.42, 2.22, 34.04], [-4.2, 3.33, 34.0], [-2.19, 1.87, 33.98], [-7.13, 5.47, 32.85], [-2.14, 4.06, 32.58], [-1.17, 1.18, 31.61], [-5.16, 4.05, 31.62], [-6.18, 6.9, 31.02], [-2.97, 2.88, 30.49], [-2.71, 8.68, 43.14], [2.37, 5.09, 43.15], [-2.16, 6.17, 43.53], [-0.18, 4.77, 43.53], [-5.16, 8.29, 42.36], [-0.17, 6.88, 41.85], [0.83, 4.06, 41.08], [-3.17, 6.88, 41.08], [-4.17, 9.71, 40.31], [-1.17, 5.47, 39.92], [1.21, 5.91, 38.72], [-1.55, 7.86, 38.73], [1.82, 3.34, 38.72], [-4.15, 7.6, 38.72], [-1.17, 5.47, 37.53], [-4.16, 9.71, 37.1], [-3.16, 6.88, 36.36], [0.83, 4.06, 36.36], [-0.16, 6.88, 35.64], [-5.17, 8.29, 35.21], [-2.8, 8.75, 34.05], [2.48, 5.0, 34.03], [-2.15, 6.22, 34.02], [-0.11, 4.81, 33.99], [-5.2, 8.28, 32.86], [-0.24, 6.94, 32.25], [0.77, 4.05, 31.6], [-3.17, 6.91, 31.69], [-4.13, 9.66, 31.05], [-1.41, 5.32, 30.45]], "relaxed_positions_A": [[-2.0, 8.07, 7.54], [-4.0, 6.88, 6.87], [-4.0, 5.66, 9.02], [-6.0, 4.25, 9.12], [-2.0, 8.46, 11.12], [-4.0, 7.04, 11.09], [-3.99, 5.65, 13.1], [-5.99, 4.24, 13.1], [-2.0, 8.47, 15.1], [-3.99, 7.06, 15.1], [-3.99, 5.65, 17.1], [-5.99, 4.24, 17.1], [-2.0, 8.47, 19.09], [-3.99, 7.06, 19.09], [-3.99, 5.65, 21.09], [-5.99, 4.24, 21.09], [-2.0, 8.47, 23.09], [-3.99, 7.06, 23.09], [-4.0, 5.68, 25.1], [-5.95, 4.2, 25.12], [-1.96, 8.52, 27.21], [-4.0, 7.13, 27.06], [-4.08, 6.04, 29.26], [-2.22, 10.02, 29.25], [-6.0, 8.07, 7.54], [-0.01, 1.23, 6.87], [-0.0, 0.01, 9.02], [1.99, 4.25, 9.12], [-5.99, 8.46, 11.12], [-0.0, 1.39, 11.09], [-7.99, 5.65, 13.1], [2.0, 4.24, 13.1], [2.0, 2.82, 15.1], [0.0, 1.41, 15.1], [0.0, 0.0, 17.1], [2.0, 4.24, 17.1], [2.0, 2.82, 19.09], [0.0, 1.41, 19.09], [-7.99, 5.65, 21.09], [2.0, 4.24, 21.09], [2.0, 2.82, 23.09], [0.0, 1.41, 23.09], [-3.98, 11.22, 25.03], [1.97, 4.27, 25.07], [1.95, 2.8, 27.0], [-0.05, 1.4, 26.93], [-0.12, 0.59, 29.19], [1.93, 3.37, 29.37], [-2.0, 2.42, 7.54], [-0.01, 6.88, 6.87], [-0.0, 5.66, 9.02], [-2.0, 4.25, 9.12], [-2.0, 2.81, 11.12], [-0.0, 7.04, 11.09], [0.0, 5.65, 13.1], [-2.0, 4.24, 13.1], [-2.0, 2.82, 15.1], [0.0, 7.06, 15.1], [0.0, 5.65, 17.1], [-2.0, 4.24, 17.1], [-2.0, 2.82, 19.09], [0.0, 7.06, 19.09], [0.0, 5.65, 21.09], [-2.0, 4.24, 21.09], [-2.0, 2.82, 23.09], [0.0, 7.06, 23.09], [-0.01, 5.7, 25.17], [-2.01, 4.29, 24.99], [-2.05, 2.74, 26.81], [0.03, 6.95, 27.34], [1.02, 6.06, 29.68], [-2.45, 4.24, 28.67], [-4.7, 5.9, 43.2], [0.38, 2.31, 43.21], [-4.15, 3.39, 43.59], [-2.17, 1.99, 43.59], [-7.15, 5.51, 42.42], [-2.16, 4.1, 41.91], [-1.16, 1.28, 41.14], [-5.16, 4.11, 41.14], [-6.16, 6.93, 40.37], [-3.16, 2.69, 39.98], [-0.78, 3.13, 38.78], [-3.54, 5.08, 38.79], [-0.18, 0.56, 38.78], [-6.15, 4.82, 38.78], [-3.16, 2.69, 37.59], [-6.16, 6.93, 37.16], [-5.16, 4.1, 36.42], [-1.16, 1.28, 36.42], [-2.16, 4.1, 35.69], [-7.15, 5.52, 35.25], [-4.76, 5.95, 34.09], [0.45, 2.25, 34.1], [-4.18, 3.4, 34.05], [-2.15, 1.94, 34.04], [-7.14, 5.51, 32.86], [-2.1, 4.08, 32.59], [-1.18, 1.22, 31.61], [-5.15, 4.08, 31.63], [-6.17, 6.96, 31.06], [-2.98, 2.91, 30.52], [-2.7, 8.72, 43.2], [2.38, 5.13, 43.21], [-2.15, 6.22, 43.59], [-0.17, 4.82, 43.59], [-5.16, 8.34, 42.42], [-0.16, 6.93, 41.91], [0.84, 4.1, 41.14], [-3.16, 6.93, 41.14], [-4.16, 9.75, 40.37], [-1.16, 5.52, 39.98], [1.21, 5.95, 38.78], [-1.54, 7.9, 38.79], [1.82, 3.39, 38.78], [-4.15, 7.65, 38.78], [-1.16, 5.51, 37.59], [-4.16, 9.75, 37.16], [-3.16, 6.93, 36.42], [0.84, 4.1, 36.42], [-0.15, 6.92, 35.67], [-5.16, 8.34, 35.26], [-2.79, 8.79, 34.1], [2.46, 5.07, 34.08], [-2.17, 6.25, 34.06], [-0.11, 4.81, 34.05], [-5.18, 8.34, 32.88], [-0.2, 6.97, 32.4], [0.79, 4.12, 31.63], [-3.14, 6.98, 31.67], [-4.16, 9.7, 31.06], [-1.4, 5.37, 30.48]], "largest_force_eV_per_A": 0.055}, "notes_on_the_results": {"warnings": ["The joined cell has rearranged, moving an atom of Ga in GaAs by 1.3 Å, and another search could end elsewhere."]}, "run_times": ["structure search with the learned potential PET-MAD and D3 (132 atoms): 378 s on 16 vCPUs (AMD EPYC).", "r²SCAN+rVV10 potentials and edges of a bulk crystal in our DFT code (2 atoms): 9 s on 16 vCPUs (Intel Xeon).", "HSE06 band edges of a bulk crystal in our DFT code (2 atoms): 11 s on 16 vCPUs (Intel Xeon).", "r²SCAN+rVV10 relaxation of a slab in our DFT code, 7 runs (60 to 132 atoms): 35 to 467 s each on 16 vCPUs (AMD EPYC).", "r²SCAN+rVV10 single point of a slab in our DFT code, 3 runs (132 atoms): 156 to 213 s each on 60 vCPUs (AMD EPYC, Intel Xeon).", "r²SCAN+rVV10 single point of a slab in our DFT code, 4 runs (60 to 72 atoms): 36 to 172 s each on 16 vCPUs (AMD EPYC)."]}